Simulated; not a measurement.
{"material": "P6₃/mmc Hf(10-11) on F-43m GaAs(110)", "family": "metals on semiconductors and insulators", "design": {"substrate": "GaAs", "film": "Hf", "fit": 1}, "method": "One abrupt interface between two stoichiometric slabs in vacuum, at 0 K, with the film strained to the substrate. Indices are on the axes of each space group's standard setting. Each crystal was relaxed beforehand in r²SCAN+rVV10 in VASP. The learned potential PET-MAD ranked its faces and endings, and with D3 chose the arrangement, and but for magnetic metals and some other magnets set the film's thinning and inner displacements and each slab's far face, which DFT holds as they are. r²SCAN+rVV10 in our DFT code (PAW, 480 eV, dipole correction) relaxed up to 6 Å on each side of the interface, and the same atoms of each slab alone, for up to three pairs of endings. The values are those of the pair with the highest work of separation less the cost of its two cuts, which is the potential's less what the bare slabs gain in DFT. Band edges are those of the unstrained bulk crystals in HSE06, plus any spin–orbit shift from r²SCAN in VASP, lined up by the atoms' potentials in each slab's middle, and followed to the interface along any field there.", "check_against_measurements": {"summary": "The barriers were compared with published measurements on 249 pairs, whatever face was measured and with a pair's two barriers related by its measured gap, and were 0.45 eV off for electrons and 0.53 for holes (root mean square), with the largest misses on wide gaps. Their differences between two substrates under one metal beat predicting none, though for electrons only narrowly without the gaps of over 5 eV, but those between two metals on one substrate didn't: they were 0.44 eV off against 0.38, though 70% of those measured at 0.2 eV or more had the right sign. The works were compared with those of 62 pairs, mostly from liquid drops on ceramics or glass and then raised by 28% (the median by which the solid metals' calculated surface energies exceed their liquids' measured surface tensions), and were 0.76 J/m² too high on average, most of all on nitrides, SiC and diamond, and their differences were worse than predicting none (1.04 against 0.54 J/m²). The dipole is unchecked. Where two metals' barriers were calculated to differ by 0.65 eV or more, the measured difference was typically a third of that, so a ranking of metals is the calculation's, and may not hold in real contacts. The 25 electron barriers that were calculated at 0.6 eV or less, with 1.5 eV or more for holes, were 0.5 eV too low on average. About a fifth of the library was added after this comparison: most of its magnets, ordered alloys and semimetals, every crystal of over 24 atoms, and those with Pr, Nd or a noble gas. Eleven electron barriers with those metals, seven of them Cr's, were then 0.77 eV off, or 0.43 without Cr on BN, which was 2.2 eV too low. Three more were stopped unfinished.", "properties": {"electron barrier": {"bar": "missed, with an error in a change of substrate of 0.63 eV, against a bar of 0.40 and 1.31 for predicting no change", "least_change_taken_as_resolved": "0.65 eV"}, "hole barrier": {"bar": "missed, with an error in a change of substrate of 0.80 eV, against a bar of 0.40 and 1.71 for predicting no change", "least_change_taken_as_resolved": "0.8 eV"}}, "failed": {"a barrier's change between two metals on one substrate": "an error of 0.44 eV, against a bar of 0.40 and 0.38 for predicting no change", "work of separation": "an error in a change of 1.04 J/m², against a bar of 0.45 and 0.54 for predicting no change"}}, "known_limit": "Against measurements of liquid metals on crystals with a gap, this method's works of separation did worse than predicting no change. They are those of ideal, clean faces, and can be many times the measured ones, above all on diamond, SiC and nitrides. Our DFT code often warns that a k-mesh, which is shifted off Γ, lacks the crystal's symmetry. For 107 bulk crystals with that warning, the HSE06 gaps were within 0.1 eV of VASP's. Its effect on the slabs is untested.", "warnings": ["Nothing tests how far the two crystals would react in time, or whether this interface could be grown. Other faces, endings or oxygen contents can give very different values."], "substrate": {"formula": "GaAs", "space_group": "F-43m", "lattice_lengths_A": [5.65, 5.65, 5.65], "face": "(110)", "cells_in_the_ending": 1, "outer_planes_before_relaxing": "GaAs, GaAs at 2.0 Å", "on_the_relaxed_bare_face": "each element's outermost atom lies at a depth of 0.0 Å for As and 0.7 Å for Ga", "hse06_gap_eV": 1.31, "r2scan_rvv10_gap_without_spin_orbit_coupling_eV": 1.02, "spin_orbit_coupling_included": true, "bare_ionisation_energy_eV": 5.17, "bare_electron_affinity_eV": 3.86}, "film": {"formula": "Hf", "space_group": "P6_3/mmc", "lattice_lengths_A": [3.183, 3.183, 5.022], "face": "(10-11)", "cells_in_the_ending": 1, "outer_planes_before_relaxing": "Hf, Hf at 0.4 Å, Hf at 2.4 Å, Hf at 2.8 Å", "note": "The lattice lengths are the unstrained crystal's, and the bare levels the strained film's.", "bare_work_function_eV": 4.05}, "fit": "5 cells of Hf(10-11) on 4 of GaAs(110), with [1-543] along [1-1-1], in 90.3 Å² and 146 atoms; the film is strained by +0.4% and −1.4% in the plane and +0.4% along its normal", "values": {"electron_barrier_eV": 0.42, "hole_barrier_eV": 0.89, "work_of_separation_J_per_m2": 2.57, "shortest_distance_across_A": 2.64, "interface_dipole_eV": -0.23}, "standard_errors": {}, "definitions": {"electron_barrier_eV": "The substrate's conduction edge less the Fermi level.", "hole_barrier_eV": "The Fermi level less the substrate's valence edge.", "work_of_separation_J_per_m2": "The energy to part the interface into two relaxed slabs, with the film still strained.", "shortest_distance_across_A": "The shortest distance between an atom of the substrate and one of the film.", "interface_dipole_eV": "How far joining raises the film's levels against the substrate's, from where a common vacuum level puts them."}, "search": ["the learned potential PET-MAD, with D3's dispersion, relaxed 32 placings, and has a work of separation of 2.65 J/m² for this one", "GaAs ends, before relaxing and in one cell of its face, in GaAs, GaAs at 2.0 Å", "Hf ends, before relaxing and in one cell of its face, in Hf, Hf at 0.4 Å, Hf at 2.4 Å, Hf at 2.8 Å"], "other_endings": [], "bonding": "shortest distance across 2.64 Å (Hf–Ga, the film's atom first); contacts within 1.17 times their covalent radii and 0.7 Å of both atoms' shortest: Hf–Ga 13.3 per nm² at 2.64–3.24 Å, Hf–As 13.3 per nm² at 2.72–3.15 Å", "structure": {"cell_A": [[7.99, 5.65, 0.0], [-7.99, 5.65, 0.0], [0.0, 0.0, 48.0]], "symbols": "Ga As Ga As Ga As Ga As Ga As Ga As Ga As Ga As Ga As Ga As Ga As Ga As Ga As Ga As Ga As Ga As Ga As Ga As Ga As Ga As Ga As Ga As Ga As Ga As Ga As Ga As Ga As Ga As Ga As Ga As Ga As Ga As Ga As Ga As Ga As Ga As Ga As Ga As Ga As Ga As Ga As Ga As Ga As Ga As Ga As Ga As Ga As Ga As Hf Hf Hf Hf Hf Hf Hf Hf Hf Hf Hf Hf Hf Hf Hf Hf Hf Hf Hf Hf Hf Hf Hf Hf Hf Hf Hf Hf Hf Hf Hf Hf Hf Hf Hf Hf Hf Hf Hf Hf Hf Hf Hf Hf Hf Hf Hf Hf Hf Hf", "substrate_atoms": 96, "positions_from_the_learned_potential_A": [[-2.0, 8.07, 7.53], [-4.0, 6.88, 6.86], [-4.0, 5.66, 9.01], [5.99, 4.25, 9.11], [-2.0, 8.46, 11.11], [-4.0, 7.04, 11.08], [-3.99, 5.65, 13.09], [5.99, 4.24, 13.09], [-2.0, 8.47, 15.09], [-3.99, 7.06, 15.09], [-3.99, 5.65, 17.09], [5.99, 4.24, 17.09], [-2.0, 8.47, 19.09], [-3.99, 7.06, 19.09], [-3.99, 5.65, 21.08], [5.99, 4.24, 21.08], [-2.0, 8.47, 23.08], [-3.99, 7.06, 23.08], [-3.99, 5.57, 24.98], [5.99, 4.25, 25.07], [-1.98, 8.41, 26.98], [-3.99, 7.02, 26.91], [-3.98, 6.1, 29.08], [-2.02, 9.63, 29.07], [1.99, 2.42, 7.53], [-0.01, 1.23, 6.86], [-0.0, 0.01, 9.01], [1.99, 4.25, 9.11], [2.0, 2.81, 11.11], [-0.0, 1.39, 11.08], [0.0, 0.0, 13.09], [2.0, 4.24, 13.09], [2.0, 2.82, 15.09], [-0.0, 1.41, 15.09], [0.0, 0.0, 17.09], [2.0, 4.24, 17.09], [2.0, 2.82, 19.09], [0.0, 1.41, 19.09], [-0.0, 0.0, 21.08], [2.0, 4.24, 21.08], [2.0, 2.82, 23.08], [-0.0, 1.41, 23.08], [7.98, 5.65, 25.05], [2.0, 4.25, 25.07], [1.98, 2.76, 26.98], [-0.05, 1.39, 27.08], [-0.2, 0.14, 29.17], [2.01, 3.99, 29.07], [1.99, 8.07, 7.53], [-0.01, 6.88, 6.86], [-0.0, 5.66, 9.01], [-6.0, 4.25, 9.11], [2.0, 8.46, 11.11], [-0.0, 7.04, 11.08], [0.0, 5.65, 13.09], [-5.99, 4.24, 13.09], [2.0, 8.47, 15.09], [-0.0, 7.06, 15.09], [-0.0, 5.65, 17.09], [2.0, 9.89, 17.09], [2.0, 8.47, 19.09], [0.0, 7.06, 19.09], [-0.0, 5.65, 21.08], [2.0, 9.89, 21.08], [2.0, 8.47, 23.08], [0.0, 7.06, 23.08], [0.02, 5.65, 25.05], [1.98, 9.87, 25.11], [2.02, 8.53, 27.16], [0.06, 7.05, 27.08], [0.19, 5.8, 29.16], [2.09, 9.75, 29.38], [-2.0, 2.42, 7.53], [3.99, 6.88, 6.86], [3.99, 5.66, 9.01], [-2.0, 4.25, 9.11], [-2.0, 2.81, 11.11], [3.99, 7.04, 11.08], [3.99, 5.65, 13.09], [-2.0, 4.24, 13.09], [-2.0, 2.82, 15.09], [3.99, 7.06, 15.09], [3.99, 5.65, 17.09], [-2.0, 4.24, 17.09], [-2.0, 2.82, 19.09], [3.99, 7.06, 19.09], [3.99, 5.65, 21.08], [-2.0, 4.24, 21.08], [-2.0, 2.82, 23.08], [3.99, 7.06, 23.08], [3.99, 5.67, 25.08], [-1.98, 4.23, 25.11], [-2.01, 2.88, 27.16], [3.99, 7.09, 27.12], [3.99, 5.64, 29.09], [-2.09, 4.09, 29.38], [-5.59, 4.64, 41.14], [2.4, 7.18, 40.76], [-3.99, 3.4, 38.88], [3.99, 6.0, 38.4], [2.39, 7.78, 36.38], [-4.0, 4.73, 35.98], [3.99, 6.49, 33.92], [2.39, 9.08, 33.57], [-4.0, 5.19, 31.55], [3.99, 7.87, 30.96], [-2.39, 4.64, 41.14], [5.59, 7.18, 40.76], [-0.79, 3.4, 38.88], [7.19, 6.0, 38.4], [-2.4, 2.13, 36.38], [-0.8, 4.73, 35.98], [-0.81, 0.84, 33.98], [-2.41, 3.43, 33.57], [-0.86, 5.3, 31.64], [-0.82, 2.25, 31.15], [0.8, 4.64, 41.14], [0.8, 1.53, 40.76], [2.4, 3.4, 38.88], [-5.6, 6.0, 38.4], [0.8, 2.13, 36.38], [2.39, 4.73, 35.98], [-5.56, 6.5, 33.97], [0.81, 3.45, 33.5], [2.35, 5.31, 31.43], [2.41, 2.22, 31.18], [-0.8, 10.28, 41.14], [-0.8, 7.18, 40.76], [0.81, 9.05, 38.88], [0.79, 6.0, 38.4], [-0.8, 7.78, 36.38], [0.79, 10.38, 35.98], [0.79, 6.49, 33.97], [-0.82, 9.1, 33.5], [-7.14, 5.3, 31.65], [0.82, 7.9, 31.14], [4.0, 4.64, 41.14], [-3.99, 7.18, 40.76], [-2.39, 9.05, 38.88], [-2.4, 6.0, 38.4], [-4.0, 7.78, 36.38], [5.59, 4.73, 35.98], [-2.44, 6.5, 33.97], [3.99, 3.52, 33.45], [5.63, 5.31, 31.44], [-2.41, 7.87, 31.18]], "relaxed_positions_A": [[-2.0, 8.07, 7.53], [-4.0, 6.88, 6.86], [-4.0, 5.66, 9.01], [5.99, 4.25, 9.11], [-2.0, 8.46, 11.11], [-4.0, 7.04, 11.08], [-3.99, 5.65, 13.09], [5.99, 4.24, 13.09], [-2.0, 8.47, 15.09], [-3.99, 7.06, 15.09], [-3.99, 5.65, 17.09], [5.99, 4.24, 17.09], [-2.0, 8.47, 19.09], [-3.99, 7.06, 19.09], [-3.99, 5.65, 21.08], [5.99, 4.24, 21.08], [-2.0, 8.47, 23.08], [-3.99, 7.06, 23.08], [-4.0, 5.56, 24.99], [5.98, 4.25, 25.06], [-1.98, 8.41, 26.98], [-4.0, 7.03, 26.9], [-3.99, 6.03, 29.06], [-2.04, 9.63, 29.06], [1.99, 2.42, 7.53], [-0.01, 1.23, 6.86], [-0.0, 0.01, 9.01], [1.99, 4.25, 9.11], [2.0, 2.81, 11.11], [-0.0, 1.39, 11.08], [0.0, 0.0, 13.09], [2.0, 4.24, 13.09], [2.0, 2.82, 15.09], [0.0, 1.41, 15.09], [0.0, 0.0, 17.09], [2.0, 4.24, 17.09], [2.0, 2.82, 19.09], [0.0, 1.41, 19.09], [0.0, 0.0, 21.08], [2.0, 4.24, 21.08], [2.0, 2.82, 23.08], [0.0, 1.41, 23.08], [7.97, 5.65, 25.07], [2.0, 4.25, 25.06], [1.97, 2.75, 26.98], [-0.06, 1.39, 27.08], [-0.26, 0.2, 29.2], [2.02, 3.98, 29.07], [1.99, 8.07, 7.53], [-0.01, 6.88, 6.86], [-0.0, 5.66, 9.01], [-6.0, 4.25, 9.11], [2.0, 8.46, 11.11], [-0.0, 7.04, 11.08], [0.0, 5.65, 13.09], [-5.99, 4.24, 13.09], [2.0, 8.47, 15.09], [0.0, 7.06, 15.09], [0.0, 5.65, 17.09], [2.0, 9.89, 17.09], [2.0, 8.47, 19.09], [0.0, 7.06, 19.09], [0.0, 5.65, 21.08], [2.0, 9.89, 21.08], [2.0, 8.47, 23.08], [0.0, 7.06, 23.08], [0.02, 5.65, 25.07], [1.97, 9.87, 25.1], [2.02, 8.55, 27.19], [0.06, 7.05, 27.08], [0.25, 5.85, 29.2], [2.1, 9.73, 29.41], [-2.0, 2.42, 7.53], [3.99, 6.88, 6.86], [3.99, 5.66, 9.01], [-2.0, 4.25, 9.11], [-2.0, 2.81, 11.11], [3.99, 7.04, 11.08], [3.99, 5.65, 13.09], [-2.0, 4.24, 13.09], [-2.0, 2.82, 15.09], [3.99, 7.06, 15.09], [3.99, 5.65, 17.09], [-2.0, 4.24, 17.09], [-2.0, 2.82, 19.09], [3.99, 7.06, 19.09], [3.99, 5.65, 21.08], [-2.0, 4.24, 21.08], [-2.0, 2.82, 23.08], [3.99, 7.06, 23.08], [3.99, 5.68, 25.11], [-1.97, 4.22, 25.1], [-2.02, 2.9, 27.18], [3.99, 7.09, 27.12], [3.99, 5.68, 29.11], [-2.1, 4.08, 29.41], [-5.59, 4.65, 41.17], [2.4, 7.2, 40.79], [-3.99, 3.42, 38.91], [3.99, 6.02, 38.43], [2.39, 7.79, 36.41], [-4.0, 4.75, 36.01], [3.99, 6.49, 33.92], [2.39, 9.08, 33.62], [-4.0, 5.18, 31.56], [3.99, 7.84, 31.09], [-2.39, 4.65, 41.17], [5.59, 7.2, 40.79], [-0.79, 3.42, 38.91], [7.19, 6.02, 38.43], [-2.4, 2.14, 36.41], [-0.8, 4.75, 36.01], [-0.8, 0.84, 33.97], [-2.4, 3.43, 33.62], [-0.84, 5.33, 31.66], [-0.85, 2.26, 31.19], [0.8, 4.65, 41.17], [0.8, 1.55, 40.79], [2.4, 3.42, 38.91], [-5.6, 6.02, 38.43], [0.8, 2.14, 36.41], [2.39, 4.75, 36.01], [-5.55, 6.53, 34.01], [0.82, 3.43, 33.54], [2.32, 5.3, 31.43], [2.4, 2.21, 31.2], [-0.8, 10.3, 41.17], [-0.8, 7.2, 40.79], [0.81, 9.07, 38.91], [0.79, 6.02, 38.43], [-0.8, 7.79, 36.41], [0.79, 10.4, 36.01], [0.79, 6.49, 33.97], [-0.82, 9.08, 33.55], [-7.15, 5.33, 31.66], [0.84, 7.91, 31.19], [4.0, 4.65, 41.17], [-3.99, 7.2, 40.79], [-2.39, 9.07, 38.91], [-2.4, 6.02, 38.43], [-4.0, 7.79, 36.41], [5.59, 4.75, 36.01], [-2.45, 6.53, 34.01], [3.99, 3.48, 33.51], [5.66, 5.3, 31.43], [-2.4, 7.86, 31.21]], "largest_force_eV_per_A": 0.033}, "run_times": ["structure search with the learned potential PET-MAD and D3 (146 atoms): 227 s on 16 vCPUs (AMD EPYC).", "r²SCAN+rVV10 potentials and edges of a bulk crystal in our DFT code (2 atoms): 9 s on 16 vCPUs (Intel Xeon).", "HSE06 band edges of a bulk crystal in our DFT code (2 atoms): 11 s on 16 vCPUs (Intel Xeon).", "r²SCAN+rVV10 relaxation of a slab in our DFT code, 3 runs (50 to 146 atoms): 96 to 909 s each on 16 vCPUs (Intel Xeon).", "r²SCAN+rVV10 single point of a slab in our DFT code (146 atoms): 675 s on 60 vCPUs (Intel Xeon).", "r²SCAN+rVV10 single point of a slab in our DFT code, 2 runs (50 to 96 atoms): 98 to 158 s each on 16 vCPUs (Intel Xeon)."]}